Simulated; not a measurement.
{"material": "amorphous La₄₆Si₃₀Al₂₄ oxide", "family": "silicate, aluminate and oxynitride glasses", "design": {"Al": 24, "Mg": 0, "Sr": 0, "La": 46, "Y": 0, "Sc": 0, "Ta": 0, "Ti": 0, "nitrogen": 0}, "nominal_atomic_percent": {"La": 17.36, "Si": 11.32, "Al": 9.06, "O": 62.26}, "method": "One small cell of this glass, which a learned potential quenched from the melt. r²SCAN in the DFT code relaxed the atoms without spin, in a cell whose volume the potential had set, and HSE06 was run on the result. A gap lies between a cell's highest filled and lowest empty levels at Γ, so tail and defect states count. The formation energy is from the elements' crystals and O₂ and N₂ molecules, with no correction. The quench is many orders of magnitude faster than any real melt's, and the glass has no hydrogen or pores, so a deposited film may be denser or lighter. This composition may crystallise or unmix when it is really melted.", "check_against_measurements": "None of these values has been checked against measurements.", "atoms_in_the_cell": {"Al": 7, "La": 13, "O": 48, "Si": 9}, "shows_crystalline_order": false, "formation_energy_ev_per_atom": -3.366, "r2scan_gap_ev": 4.402, "hse06_gap_ev": 5.574, "relaxation": {"converged": true, "steps": 8, "energy_change_ev": -0.118, "largest_force_left_ev_per_angstrom": 0.033}, "structure_from_the_learned_potential": {"cubic_cell_side_angstrom": 10.385, "positions_angstrom": {"Al": [[8.897, 8.465, 5.048], [2.489, 6.268, 9.675], [6.471, 4.94, 6.918], [2.141, 5.494, 6.659], [5.425, 6.777, 9.347], [9.941, 6.007, 3.176], [7.142, 0.492, 4.804]], "La": [[3.616, 8.484, 6.717], [4.509, 7.949, 2.099], [5.623, 3.632, 4.113], [1.563, 0.247, 9.752], [8.101, 2.134, 7.689], [7.554, 8.908, 8.115], [2.21, 3.446, 2.228], [4.261, 3.201, 8.373], [7.816, 9.132, 1.642], [1.631, 2.177, 5.79], [1.175, 9.595, 3.516], [9.138, 2.708, 3.209], [8.405, 5.18, 0.145]], "O": [[4.011, 6.742, 0.034], [6.68, 7.31, 3.111], [5.596, 0.305, 3.998], [3.03, 3.974, 6.54], [5.358, 1.85, 0.578], [5.596, 5.294, 8.4], [0.358, 0.175, 5.6], [1.226, 5.301, 3.481], [2.25, 4.5, 9.973], [5.608, 9.558, 0.745], [9.66, 4.57, 1.993], [1.619, 9.469, 7.664], [3.128, 0.175, 5.179], [7.403, 7.787, 5.66], [6.031, 5.673, 5.351], [6.873, 6.979, 10.311], [0.488, 9.409, 1.266], [0.977, 2.018, 3.487], [2.613, 6.576, 5.366], [3.768, 2.238, 3.701], [1.808, 2.391, 8.408], [7.401, 2.208, 4.566], [8.352, 9.827, 3.972], [10.036, 3.949, 9.219], [9.772, 3.018, 5.948], [7.372, 3.108, 9.862], [7.888, 1.24, 1.465], [4.84, 7.991, 4.755], [1.113, 2.331, 0.461], [0.432, 5.318, 6.587], [10.05, 7.64, 4.052], [9.048, 5.079, 4.505], [7.38, 0.229, 6.501], [3.896, 0.496, 9.334], [3.357, 10.177, 2.596], [9.176, 8.554, 9.965], [5.92, 3.261, 6.765], [2.391, 7.586, 2.96], [9.577, 8.597, 6.706], [9.871, 0.463, 8.159], [6.847, 3.606, 1.994], [1.198, 7.27, 10.219], [5.369, 8.057, 8.138], [8.213, 4.826, 7.074], [9.566, 7.07, 1.618], [2.721, 6.475, 7.972], [3.773, 5.297, 3.191], [6.608, 0.487, 9.099]], "Si": [[1.091, 3.355, 9.541], [9.483, 4.641, 6.026], [5.33, 0.408, 10.099], [0.156, 9.858, 7.046], [4.014, 0.598, 3.852], [6.898, 2.405, 0.878], [2.547, 6.208, 3.795], [10.369, 8.014, 0.542], [6.239, 7.197, 4.693]]}}, "structure_relaxed_by_dft": {"cubic_cell_side_angstrom": 10.385, "positions_angstrom": {"Al": [[8.88, 8.451, 5.039], [2.544, 6.267, 9.742], [6.453, 4.928, 6.956], [2.132, 5.5, 6.707], [5.464, 6.794, 9.383], [9.945, 5.988, 3.182], [7.062, 0.437, 4.729]], "La": [[3.631, 8.497, 6.736], [4.5, 8.019, 2.168], [5.658, 3.763, 3.994], [1.478, 0.258, 9.76], [8.006, 2.068, 7.59], [7.576, 8.852, 8.116], [2.17, 3.495, 2.257], [4.256, 3.22, 8.408], [7.82, 9.112, 1.607], [1.588, 2.225, 5.849], [1.175, 9.636, 3.55], [9.108, 2.659, 3.214], [8.443, 5.144, 0.159]], "O": [[4.07, 6.745, 0.088], [6.64, 7.242, 3.14], [5.56, 0.135, 3.859], [3.047, 3.994, 6.578], [5.389, 1.875, 0.501], [5.628, 5.279, 8.468], [0.357, 0.186, 5.603], [1.243, 5.345, 3.519], [2.357, 4.48, 10.034], [5.605, 9.576, 0.742], [9.75, 4.515, 2.011], [1.608, 9.497, 7.67], [3.146, 0.244, 5.138], [7.388, 7.786, 5.671], [5.997, 5.679, 5.408], [6.959, 7.067, 10.251], [0.423, 9.409, 1.325], [0.994, 2.047, 3.54], [2.598, 6.611, 5.433], [3.89, 2.275, 3.62], [1.799, 2.426, 8.43], [7.258, 2.171, 4.485], [8.348, 9.811, 3.945], [10.161, 4.134, 9.262], [9.667, 2.97, 5.9], [7.482, 3.036, 9.8], [7.879, 1.197, 1.431], [4.823, 7.974, 4.781], [1.093, 2.355, 0.476], [0.45, 5.199, 6.499], [10.028, 7.62, 4.045], [9.002, 5.055, 4.478], [7.291, 0.176, 6.434], [3.84, 0.467, 9.377], [3.285, 10.243, 2.55], [9.274, 8.533, 9.923], [5.911, 3.248, 6.809], [2.412, 7.648, 3.051], [9.582, 8.591, 6.689], [9.837, 0.45, 8.139], [6.923, 3.619, 1.889], [1.297, 7.291, 10.352], [5.369, 8.031, 8.124], [8.202, 4.831, 7.055], [9.562, 7.024, 1.604], [2.699, 6.47, 8.032], [3.778, 5.361, 3.244], [6.539, 0.447, 9.026]], "Si": [[1.135, 3.399, 9.582], [9.441, 4.605, 5.992], [5.304, 0.398, 10.078], [0.149, 9.855, 7.035], [4.02, 0.629, 3.791], [6.944, 2.381, 0.805], [2.55, 6.253, 3.858], [0.007, 7.994, 0.578], [6.221, 7.183, 4.725]]}}, "run_times": ["a learned potential's quench at 7 K/ps in LAMMPS, 4 melts to a run, 4 runs (400 to 403 atoms): 3,767 to 4,272 s each on 4 vCPUs (AMD EPYC).", "a learned potential's quench of 6 small cells in LAMMPS (82 atoms): 249 s on 4 vCPUs (AMD EPYC).", "r²SCAN relaxation, 6 runs (77 to 82 atoms): 39 to 71 s each on 16 vCPUs (AMD EPYC, Intel Xeon).", "r²SCAN single point, 6 runs (77 to 82 atoms): 8 to 17 s each on 16 vCPUs (AMD EPYC, Intel Xeon).", "HSE06 single point, 6 runs (77 to 82 atoms): 15 to 27 s each on 16 vCPUs (AMD EPYC, Intel Xeon)."]}